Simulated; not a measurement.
{"material": "Pm-3m Ni₃Si(111) on P6₃/mmc MnTe(0001)", "family": "metals on semiconductors and insulators", "design": {"substrate": "MnTe", "film": "Ni3Si", "fit": 1}, "method": "One abrupt interface between two stoichiometric slabs in vacuum, at 0 K, with the film strained to the substrate. Indices are on the axes of each space group's standard setting. Each crystal was relaxed beforehand in r²SCAN+rVV10 in VASP. The learned potential PET-MAD ranked its faces and endings, and with D3 chose the arrangement, and but for magnetic metals and some other magnets set the film's thinning and inner displacements and each slab's far face, which DFT holds as they are. r²SCAN+rVV10 in our DFT code (PAW, 480 eV, dipole correction) relaxed up to 6 Å on each side of the interface, and the same atoms of each slab alone, for up to three pairs of endings. The values are those of the pair with the highest work of separation less the cost of its two cuts, which is the potential's less what the bare slabs gain in DFT. Band edges are those of the unstrained bulk crystals in HSE06, plus any spin–orbit shift from r²SCAN in VASP, lined up by the atoms' potentials in each slab's middle, and followed to the interface along any field there.", "check_against_measurements": {"summary": "The barriers were compared with published measurements on 249 pairs, whatever face was measured and with a pair's two barriers related by its measured gap, and were 0.45 eV off for electrons and 0.53 for holes (root mean square), with the largest misses on wide gaps. Their differences between two substrates under one metal beat predicting none, though for electrons only narrowly without the gaps of over 5 eV, but those between two metals on one substrate didn't: they were 0.44 eV off against 0.38, though 70% of those measured at 0.2 eV or more had the right sign. The works were compared with those of 62 pairs, mostly from liquid drops on ceramics or glass and then raised by 28% (the median by which the solid metals' calculated surface energies exceed their liquids' measured surface tensions), and were 0.76 J/m² too high on average, most of all on nitrides, SiC and diamond, and their differences were worse than predicting none (1.04 against 0.54 J/m²). The dipole is unchecked. Where two metals' barriers were calculated to differ by 0.65 eV or more, the measured difference was typically a third of that, so a ranking of metals is the calculation's, and may not hold in real contacts. The 25 electron barriers that were calculated at 0.6 eV or less, with 1.5 eV or more for holes, were 0.5 eV too low on average. About a fifth of the library was added after this comparison: most of its magnets, ordered alloys and semimetals, every crystal of over 24 atoms, and those with Pr, Nd or a noble gas. Eleven electron barriers with those metals, seven of them Cr's, were then 0.77 eV off, or 0.43 without Cr on BN, which was 2.2 eV too low. Three more were stopped unfinished.", "properties": {"electron barrier": {"bar": "missed, with an error in a change of substrate of 0.63 eV, against a bar of 0.40 and 1.31 for predicting no change", "least_change_taken_as_resolved": "0.65 eV"}, "hole barrier": {"bar": "missed, with an error in a change of substrate of 0.80 eV, against a bar of 0.40 and 1.71 for predicting no change", "least_change_taken_as_resolved": "0.8 eV"}}, "failed": {"a barrier's change between two metals on one substrate": "an error of 0.44 eV, against a bar of 0.40 and 0.38 for predicting no change", "work of separation": "an error in a change of 1.04 J/m², against a bar of 0.45 and 0.54 for predicting no change"}}, "known_limit": "Against measurements of liquid metals on crystals with a gap, this method's works of separation did worse than predicting no change. They are those of ideal, clean faces, and can be many times the measured ones, above all on diamond, SiC and nitrides.", "warnings": ["HSE06 can miss a magnet's gap by over 1 eV. It makes those of iron(III)'s and chromium(III)'s oxides too wide, and those of manganese(II)'s compounds too narrow.", "Nothing tests how far the two crystals would react in time, or whether this interface could be grown. Other faces, endings or oxygen contents can give very different values."], "caution": "Some of these results are doubtful; see the notes after them.", "substrate": {"formula": "MnTe", "space_group": "P6_3/mmc", "lattice_lengths_A": [4.113, 4.113, 6.571], "face": "(0001)", "cells_in_the_ending": 2, "outer_planes_before_relaxing": "Te, Mn₂ at 1.6 Å", "on_the_relaxed_bare_face": "each element's outermost atom lies at a depth of 0.0 Å for Te and 1.5 Å for Mn", "space_group_note": "The group is that without the spins. The cell was relaxed in a magnetic order of lower symmetry.", "hse06_gap_eV": 1.07, "r2scan_rvv10_gap_without_spin_orbit_coupling_eV": 0.75, "spin_orbit_coupling_included": true, "bare_ionisation_energy_eV": 5.45, "bare_electron_affinity_eV": 4.38}, "film": {"formula": "Ni3Si", "space_group": "Pm-3m", "lattice_lengths_A": [3.458, 3.458, 3.458], "face": "(111)", "cells_in_the_ending": 1, "outer_planes_before_relaxing": "Ni₃Si, Ni₃Si at 2.0 Å", "on_the_relaxed_bare_face": "each element's outermost atom lies at a depth of 0.0 Å for Si and 0.0 Å for Ni", "note": "The lattice lengths are the unstrained crystal's, and the bare levels the strained film's.", "bare_work_function_eV": 5.27}, "fit": "3 cells of Ni₃Si(111) on 4 of MnTe(0001), with [11-2] along [11-20], in 58.6 Å² and 128 atoms; the film is strained by −2.9% and −2.9% in the plane and +1.9% along its normal", "values": {"electron_barrier_eV": 0.97, "hole_barrier_eV": 0.1, "work_of_separation_J_per_m2": 1.65, "shortest_distance_across_A": 2.5, "interface_dipole_eV": -0.08}, "standard_errors": {"electron_barrier_eV": 0.2, "hole_barrier_eV": 0.2, "interface_dipole_eV": 0.2}, "definitions": {"electron_barrier_eV": "The substrate's conduction edge less the Fermi level.", "hole_barrier_eV": "The Fermi level less the substrate's valence edge.", "work_of_separation_J_per_m2": "The energy to part the interface into two relaxed slabs, with the film still strained.", "shortest_distance_across_A": "The shortest distance between an atom of the substrate and one of the film.", "interface_dipole_eV": "How far joining raises the film's levels against the substrate's, from where a common vacuum level puts them.", "standard_errors": "Rough allowances for tied endings, a field in a slab, charge in r²SCAN's bands or a semimetal's gap on the k-mesh. They aren't statistical, and leave out the method's own error."}, "search": ["the learned potential PET-MAD, with D3's dispersion, relaxed 32 placings, and has a work of separation of 1.29 J/m² for this one", "MnTe(0001) is made neutral by a partly filled outer plane, and ends, before relaxing and in 2 cells of its face, in Te, Mn₂ at 1.6 Å", "Ni₃Si ends, before relaxing and in one cell of its face, in Ni₃Si, Ni₃Si at 2.0 Å", "the potential has no spin, and was given Mg in place of Mn"], "other_endings": [], "bonding": "shortest distance across 2.50 Å (Ni–Mn, the film's atom first); contacts within 1.17 times their covalent radii and 0.7 Å of both atoms' shortest: Ni–Mn 10.2 per nm² at 2.50–2.69 Å, Ni–Te 10.2 per nm² at 2.52–2.62 Å", "magnetism": ["bulk MnTe is antiferromagnetic, with 4.3 µB on Mn, which came lowest from 6 collinear starts in VASP's r²SCAN before it was relaxed, by 33 meV for each magnetic atom; longer and non-collinear orders weren't tried, and the real crystal's may differ", "in our DFT code's spheres, which differ from VASP's, its magnetic atoms nearest the interface have 4.2 to 4.3 µB on Mn, against 4.3 to 4.4 µB on Mn at the bare face; inside the slab they have 4.4 µB on Mn", "MnTe's cells are counted as magnetic ones, and its slab's moments needn't cancel", "MnTe's spin–orbit shifts are for one arbitrary direction of its spins", "with spins started as in the bulk, the joined cell has 23.5 µB, and its parts 20.0"], "moments_of_the_structures_atoms_bohr_magnetons": [-0.01, 4.36, 4.44, -0.02, 0.03, -4.35, -4.42, 0.0, -0.0, 4.36, 4.36, 0.0, 0.0, -4.35, -4.35, -0.0, -0.0, 4.36, 4.35, -0.0, 0.01, -4.37, -4.32, 0.01, 0.01, 4.19, 4.27, -0.01, -0.01, 4.36, 4.44, -0.02, 0.03, -4.35, -4.42, 0.0, -0.0, 4.36, 4.36, 0.0, 0.0, -4.35, -4.35, -0.01, -0.01, 4.35, 4.35, -0.0, -0.0, -4.32, -4.38, -0.01, -0.03, 4.27, 4.26, -0.01, 0.13, 0.11, 0.13, -0.01, 0.18, 0.19, 0.18, -0.01, 0.13, 0.14, 0.14, -0.01, 0.01, 0.02, 0.01, -0.0, 0.03, 0.01, 0.03, -0.0, 0.13, 0.34, 0.05, -0.01, 0.12, 0.11, 0.13, -0.01, 0.18, 0.19, 0.18, -0.01, 0.14, 0.14, 0.14, -0.01, 0.01, 0.02, 0.01, -0.0, 0.01, -0.01, -0.0, -0.0, 0.05, 0.05, 0.14, -0.01, 0.12, 0.11, 0.12, -0.01, 0.18, 0.19, 0.18, -0.01, 0.14, 0.14, 0.14, -0.01, 0.02, 0.02, 0.02, -0.0, -0.01, -0.0, 0.01, -0.01, 0.14, 0.05, 0.12, -0.01], "structure": {"cell_A": [[-8.225, 0.0, 0.0], [4.113, -7.123, 0.0], [0.0, 0.0, 50.4]], "symbols": "Te Mn Mn Te Te Mn Mn Te Te Mn Mn Te Te Mn Mn Te Te Mn Mn Te Te Mn Mn Te Te Mn Mn Te Te Mn Mn Te Te Mn Mn Te Te Mn Mn Te Te Mn Mn Te Te Mn Mn Te Te Mn Mn Te Te Mn Mn Te Ni Ni Ni Si Ni Ni Ni Si Ni Ni Ni Si Ni Ni Ni Si Ni Ni Ni Si Ni Ni Ni Si Ni Ni Ni Si Ni Ni Ni Si Ni Ni Ni Si Ni Ni Ni Si Ni Ni Ni Si Ni Ni Ni Si Ni Ni Ni Si Ni Ni Ni Si Ni Ni Ni Si Ni Ni Ni Si Ni Ni Ni Si Ni Ni Ni Si", "substrate_atoms": 56, "positions_from_the_learned_potential_A": [[-2.34, -6.1, 7.41], [-5.95, -3.43, 9.41], [-2.47, -3.79, 8.96], [-2.03, -1.17, 10.62], [-4.12, -4.75, 11.14], [1.96, -3.61, 12.69], [-1.96, -3.5, 12.56], [0.0, -2.37, 14.36], [-2.06, -5.94, 14.36], [2.06, -3.56, 16.0], [-2.06, -3.56, 16.0], [-2.06, -1.19, 17.65], [-4.11, -4.75, 17.65], [2.06, -3.56, 19.29], [-2.06, -3.56, 19.29], [0.0, -2.37, 20.93], [-2.06, -5.94, 20.93], [2.06, -3.56, 22.57], [-2.06, -3.56, 22.57], [-2.06, -1.19, 24.22], [-4.11, -4.75, 24.22], [-6.04, -3.65, 26.12], [-2.11, -3.59, 25.87], [-0.0, -2.41, 27.27], [-1.95, -5.98, 27.61], [1.64, -5.07, 30.5], [-1.96, -3.57, 29.07], [-3.7, -5.14, 30.75], [-4.4, -2.54, 7.41], [-3.9, -7.0, 9.41], [-4.53, -0.23, 8.96], [0.02, -4.73, 10.62], [-6.17, -1.19, 11.14], [-0.09, -0.05, 12.69], [0.09, -7.06, 12.56], [2.06, -5.94, 14.36], [-4.11, -2.37, 14.36], [0.0, 0.0, 16.0], [-4.11, -0.0, 16.0], [0.0, -4.75, 17.65], [-6.17, -1.19, 17.65], [0.0, 0.0, 19.29], [-4.11, -0.0, 19.29], [2.06, -5.94, 20.93], [-4.11, -2.37, 20.93], [0.0, 0.0, 22.57], [-4.11, -0.0, 22.57], [0.0, -4.75, 24.22], [-6.17, -1.19, 24.22], [-4.1, -7.06, 25.88], [-4.04, -0.07, 26.04], [2.01, -5.99, 27.85], [-4.17, -2.27, 28.01], [-8.08, -0.22, 29.01], [-4.17, -0.93, 30.6], [0.18, -2.61, 30.68], [-0.44, -1.6, 42.98], [-0.44, -3.96, 42.98], [1.6, -2.79, 42.98], [1.61, -5.16, 42.99], [2.29, -6.35, 40.96], [-5.93, -3.97, 40.96], [0.24, -5.16, 40.96], [0.24, -2.78, 41.0], [0.92, -3.97, 38.95], [0.92, -6.35, 38.95], [-1.13, -2.79, 38.95], [-1.13, -5.16, 38.94], [-0.45, -1.6, 36.93], [-0.44, -3.98, 36.92], [1.61, -2.79, 36.92], [1.61, -5.16, 36.94], [2.28, -6.34, 34.87], [2.29, -3.98, 34.89], [0.25, -5.17, 34.88], [0.24, -2.79, 34.88], [0.92, -3.98, 32.82], [0.91, -6.36, 32.67], [-1.14, -2.78, 32.87], [-1.11, -5.19, 32.96], [-4.55, -3.98, 42.98], [-4.55, -6.34, 42.98], [-2.51, -5.16, 42.98], [-6.61, -0.41, 42.99], [-5.93, -1.6, 40.96], [-1.82, -6.35, 40.96], [-7.99, -0.41, 40.96], [-3.87, -5.16, 41.0], [-3.19, -6.35, 38.95], [0.92, -1.6, 38.95], [-5.24, -5.16, 38.95], [-1.13, -0.41, 38.94], [-4.56, -3.98, 36.92], [3.66, -6.34, 36.92], [-2.51, -5.16, 36.93], [-6.62, -0.41, 36.95], [-5.94, -1.59, 34.93], [-1.82, -6.35, 34.92], [-7.99, -0.41, 34.92], [-3.88, -5.16, 34.88], [-3.18, -6.36, 32.88], [-7.3, -1.59, 32.9], [2.97, -5.15, 32.8], [-1.17, -0.41, 32.96], [-0.44, -6.35, 42.98], [-4.55, -1.59, 42.98], [-2.51, -0.41, 42.98], [-2.5, -2.78, 42.99], [-1.82, -3.97, 40.96], [-1.82, -1.6, 40.96], [-3.88, -2.78, 40.96], [-3.87, -0.41, 41.0], [-3.19, -1.6, 38.95], [-3.19, -3.97, 38.95], [-5.24, -0.41, 38.95], [-5.24, -2.79, 38.94], [-0.44, -6.35, 36.92], [-4.56, -1.6, 36.93], [-2.51, -0.41, 36.92], [-2.5, -2.79, 36.95], [-1.81, -3.97, 34.92], [-1.82, -1.61, 34.92], [-3.87, -2.79, 34.93], [-3.87, -0.41, 34.85], [-3.19, -1.59, 32.88], [-3.18, -3.96, 32.91], [-5.25, -0.42, 32.87], [-5.23, -2.75, 32.98]], "relaxed_positions_A": [[-2.34, -6.1, 7.41], [-5.95, -3.43, 9.41], [-2.47, -3.79, 8.96], [-2.03, -1.17, 10.62], [-4.12, -4.75, 11.14], [1.96, -3.61, 12.69], [-1.96, -3.5, 12.56], [0.0, -2.37, 14.36], [-2.06, -5.94, 14.36], [2.06, -3.56, 16.0], [-2.06, -3.56, 16.0], [-2.06, -1.19, 17.65], [-4.11, -4.75, 17.65], [2.06, -3.56, 19.29], [-2.06, -3.56, 19.29], [0.0, -2.37, 20.93], [-2.06, -5.94, 20.93], [2.06, -3.56, 22.57], [-2.06, -3.56, 22.57], [-2.06, -1.19, 24.22], [-4.11, -4.75, 24.22], [-6.02, -3.63, 26.1], [-2.09, -3.61, 25.82], [-0.01, -2.39, 27.23], [-1.97, -5.98, 27.54], [1.63, -5.13, 30.47], [-2.0, -3.58, 28.95], [-3.76, -5.19, 30.68], [-4.4, -2.54, 7.41], [-3.9, -7.0, 9.41], [-4.53, -0.23, 8.96], [0.02, -4.73, 10.62], [-6.17, -1.19, 11.14], [-0.09, -0.05, 12.69], [0.09, -7.06, 12.56], [2.06, -5.94, 14.36], [-4.11, -2.37, 14.36], [0.0, 0.0, 16.0], [-4.11, 0.0, 16.0], [0.0, -4.75, 17.65], [-6.17, -1.19, 17.65], [0.0, 0.0, 19.29], [-4.11, 0.0, 19.29], [2.06, -5.94, 20.93], [-4.11, -2.37, 20.93], [0.0, 0.0, 22.57], [-4.11, 0.0, 22.57], [0.0, -4.75, 24.22], [-6.17, -1.19, 24.22], [-4.09, -7.08, 25.84], [-4.02, -0.08, 26.03], [2.01, -5.96, 27.78], [-4.16, -2.23, 27.98], [-8.11, -0.21, 28.88], [-4.05, -0.86, 30.59], [0.14, -2.69, 30.62], [-0.44, -1.61, 42.97], [-0.44, -3.96, 42.97], [1.6, -2.79, 42.97], [1.61, -5.16, 42.98], [2.29, -6.35, 40.95], [-5.93, -3.98, 40.95], [0.24, -5.16, 40.95], [0.24, -2.79, 40.99], [0.92, -3.97, 38.94], [0.92, -6.35, 38.94], [-1.13, -2.79, 38.94], [-1.13, -5.16, 38.94], [-0.45, -1.6, 36.9], [-0.44, -3.98, 36.89], [1.61, -2.79, 36.9], [1.61, -5.16, 36.93], [2.27, -6.35, 34.83], [2.29, -3.99, 34.86], [0.25, -5.19, 34.84], [0.24, -2.79, 34.85], [0.92, -3.97, 32.77], [0.92, -6.36, 32.55], [-1.14, -2.78, 32.83], [-1.11, -5.19, 32.94], [-4.55, -3.98, 42.97], [-4.55, -6.34, 42.97], [-2.51, -5.16, 42.97], [-6.61, -0.41, 42.98], [-5.93, -1.6, 40.95], [-1.82, -6.35, 40.95], [-7.99, -0.41, 40.95], [-3.87, -5.16, 40.99], [-3.19, -6.35, 38.94], [0.92, -1.6, 38.94], [-5.24, -5.16, 38.94], [-1.13, -0.41, 38.94], [-4.56, -3.98, 36.9], [3.66, -6.35, 36.89], [-2.5, -5.16, 36.9], [-6.62, -0.41, 36.94], [-5.94, -1.6, 34.88], [-1.82, -6.36, 34.88], [-7.98, -0.41, 34.88], [-3.88, -5.17, 34.86], [-3.18, -6.35, 32.84], [-7.31, -1.59, 32.84], [2.97, -5.15, 32.76], [-1.16, -0.41, 32.94], [-0.44, -6.35, 42.97], [-4.55, -1.59, 42.97], [-2.51, -0.41, 42.97], [-2.5, -2.78, 42.98], [-1.82, -3.97, 40.95], [-1.82, -1.6, 40.95], [-3.88, -2.78, 40.95], [-3.87, -0.41, 40.99], [-3.19, -1.6, 38.94], [-3.19, -3.98, 38.94], [-5.24, -0.42, 38.94], [-5.24, -2.79, 38.94], [-0.44, -6.35, 36.89], [-4.56, -1.6, 36.89], [-2.5, -0.4, 36.89], [-2.5, -2.79, 36.94], [-1.81, -3.97, 34.88], [-1.83, -1.61, 34.89], [-3.87, -2.79, 34.89], [-3.88, -0.42, 34.84], [-3.19, -1.6, 32.82], [-3.17, -3.97, 32.86], [-5.24, -0.41, 32.8], [-5.23, -2.76, 32.95]], "largest_force_eV_per_A": 0.055}, "notes_on_the_results": {"warnings": ["MnTe's bare levels, and so the dipole, are those of its partly filled plane, and may be far from a real surface's. So may the line-up, where the crystals hardly bond.", "The Fermi level has reached r²SCAN's own valence band, whose carriers hold it back, so the barriers are less sure. The edges are read just behind the relaxed atoms.", "The joined cell has rearranged, moving an atom of Te in MnTe by 2.4 Å, and another search could end elsewhere.", "The crystals have begun to react or mix, and the values include that. These atoms have lost at least half of their shortest bonds to their own crystal, and are bonded to the other: 1 Mn of MnTe (from Te to Ni)."]}, "run_times": ["structure search with the learned potential PET-MAD and D3 (128 atoms): 206 s on 16 vCPUs (Intel Xeon).", "r²SCAN+rVV10 potentials and edges of a bulk crystal in our DFT code (4 atoms): 6 s on 16 vCPUs (AMD EPYC).", "HSE06 band edges of a bulk crystal in our DFT code (4 atoms): 14 s on 16 vCPUs (AMD EPYC).", "r²SCAN+rVV10 relaxation of a slab in our DFT code, 3 runs (56 to 128 atoms): 52 to 1,115 s each on 16 vCPUs (AMD EPYC, Intel Xeon).", "r²SCAN+rVV10 single point of a slab in our DFT code (128 atoms): 726 s on 60 vCPUs (Intel Xeon).", "r²SCAN+rVV10 single point of a slab in our DFT code, 2 runs (56 to 72 atoms): 91 to 153 s each on 16 vCPUs (Intel Xeon)."]}